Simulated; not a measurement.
{"formula": "FrLi3S2", "space_group": "C2/m", "property": "Bader charges", "method": {"name": "r²SCAN, with Bader's analysis of the density", "program": "our DFT code", "known_error": "In our tests on over 100 crystals, our DFT code's and VASP's mean charges of an element differed by 0.01 e in the median, and by about 0.3 e at most, in perchlorates, where our DFT code's match a calculation with all the electrons."}, "notes": ["A Bader charge is not an oxidation state: in a salt it's usually smaller, and in an alloy it also counts how the atoms share the space.", "Our own script averages the atoms' charges, and gives any maximum of the density on a bond between two like atoms of a non-metal or metalloid to those atoms.", "The values leave out spin–orbit coupling.", "The remaining notes are on the crystal's structure and ground state.", "Nearly all the compounds of Fr from which the hull is built are copies of like elements' compounds, so a missing competing phase is likelier than usual.", "The gap in r²SCAN is typically 20 to 30% too narrow, by our tests."], "structure": {"cell": {"a": 16.196, "b": 4.216, "c": 8.546, "beta": 112.04}, "sites": [["Fr", "4i", 0.1352, 0, 0.0418], ["Li", "4i", 0.0619, 0, 0.3913], ["Li", "4i", 0.311, 0, 0.5437], ["Li", "4i", 0.4061, 0, 0.3752], ["S", "4i", 0.1894, 0, 0.6414], ["S", "4i", 0.4726, 0, 0.7185]], "relaxed_in": "r²SCAN", "starting_structure": "a guess, made by putting other elements into another crystal's structure, with its cell estimated from like compounds, by learned potentials and a fit to DFT's volumes"}, "values": {"mean_charges_e": {"Fr": 0.79, "Li": 0.87, "S": -1.71}, "mean_basin_volumes_Å3": {"Fr": 42.4, "Li": 3.7, "S": 40.9}}, "ground_state": {"method": "r²SCAN", "program": "our DFT code", "energy_above_hull_meV_per_atom": 23, "magnetic_order": "none"}, "run_times": {"this_property": ["Our DFT code, r²SCAN single point with Bader charges (12 atoms, 144 k-points): 32 s on 4 vCPUs (Intel Xeon)."]}}